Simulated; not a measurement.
{"title": "Native point defects in Al2La", "crystal": {"formula": "Al2La", "structure": "C15", "space group": "Fd-3m (227)", "r²SCAN conventional cell's edges in Å, and its angles": [8.134, 8.134, 8.134, 90.0, 90.0, 90.0]}, "method": "Plane-wave PAW DFT in our DFT code, in a periodic cell of 96 sites, at the perfect crystal's lattice at 0 K, with no spin–orbit coupling or zero-point energy. The learned potential PET-MAD proposed the starting structures, and gives none of the values. Structures and vibrations are r²SCAN's, without spin, with 0.25 eV of Gaussian smearing and k-points about 0.22 Å⁻¹ apart. Energies are single points on an interpolated mesh that is three times as fine, extrapolated from 0.15 eV of smearing to none, each with a search for lower electronic and magnetic states at 0.39 Å⁻¹. PBEsol and RPBE take those structures, scaled to their own volumes of the crystal. The smooth cutoff's middle is 360 eV in r²SCAN and 360 eV in the others. Each energy is corrected to zero pressure, by r²SCAN's stress and bulk modulus. The vibrations of 1 higher form were run separately, in 2 minutes on an H100, and aren't among its listed runs.", "lab_check": "This method missed its lab check. The main method differed from the measured values of 12 energies of vacancies' formation and migration by 12% on average; 5 elements' activation energies of self-diffusion by 3% on average; 5 elements' diffusion coefficients at high temperatures by a factor of 6.9 on average (all too low); 7 tracers' activation energies in compounds by 27% on average (5 too high); and 4 tracers' diffusion coefficients in compounds by a factor of 110 on average (all too low). Those are in Al, Co, Cu, Mo, MoSi2, Ni2Si, Ni3Al, NiAl, TiAl and W, and we found no firm value for Ru, Rh or Ir. Only the compounds' tracers were outside our limits. Compounds were taken as exactly stoichiometric, though a slight excess of one element can move their energies by more than these misses.", "our_tests": "In r²SCAN, in five or six crystals of high symmetry, cells of over twice the size moved 24 single defects' formation energies by 2% on average (0.13 eV at most), and 10 vacancies' barriers by 2% (0.08 eV). One of those cells' 9 searches for an interstitial missed its lowest form, by 0.2 eV. Denser k-points moved such energies by under 1% on average, and prefactors by up to threefold. A second search, on another potential, repeated 20 of 20 defects' barriers, and VASP's single points differed on 13 by under 1% on average (0.04 eV at most). A search can still miss a lower form or route. ", "about": "Defects are dilute and in equilibrium, which a real film may be far from at 400 °C or less. All methods take their entropies from r²SCAN's classical harmonic vibrations, with any under 1.0 THz raised to that, and with an even thermal expansion to first order. Electrons' and spins' entropies are left out. A compound's formation energies are effective ones: the slope of the Arrhenius plot of a defect's number at 300 °C, at a fixed composition, which is about zero for the defect that holds an excess. An excess of either element is held in solution, though a real crystal may shed it as another phase. Lengths are in Å, volumes in Å³, charges in e and moments in μB. Bader charges are rough, and are left out where the program found their basins unstable.", "search": "Each unlike site's vacancy or antisite was shaken, and an extra atom was tried in the holes and as dumbbells. DFT relaxed the lowest few of each. A compound's vacancy may fall lower by taking in an atom of the other element, which isn't sought here.", "supercell": [[8.1341, 8.1341, 8.1341], [-8.1341, 8.1341, 8.1341], [8.1341, -8.1341, 8.1341]], "perfect crystal, in r²SCAN": {"Al": {"mean Bader charge": -0.55, "mean Bader volume": 21.9}, "La": {"mean Bader charge": 1.1, "mean Bader volume": 23.54}}, "sets of far-apart defects that keep the composition, eV": {"the vacancies of one formula unit": {"r²SCAN": 4.13, "PBEsol": 4.42, "RPBE": 3.82}, "one antisite of each kind": {"r²SCAN": 3.82, "PBEsol": 3.43, "RPBE": 3.3}, "Al's vacancy and interstitial": {"r²SCAN": 4.24, "PBEsol": 4.75, "RPBE": 4.12}, "La's vacancy and interstitial": {"r²SCAN": 7.38, "PBEsol": 7.18, "RPBE": 6.79}}, "defects": [{"defect": "Al vacancy", "stoichiometric": {"effective formation energy, eV": {"r²SCAN": 1.38, "PBEsol": 1.48, "RPBE": 1.28}, "log10 of its share of the sites at 400 °C": {"r²SCAN": -10.4, "PBEsol": -10.7, "RPBE": -9.6}}, "0.2 at.% more Al": {"effective formation energy, eV": {"r²SCAN": 1.96, "PBEsol": 1.97, "RPBE": 1.8}, "log10 of its share of the sites at 400 °C": {"r²SCAN": -13.5, "PBEsol": -13.6, "RPBE": -12.3}}, "0.2 at.% more La": {"effective formation energy, eV": {"r²SCAN": 0.68, "PBEsol": 0.83, "RPBE": 0.7}, "log10 of its share of the sites at 400 °C": {"r²SCAN": -6.3, "PBEsol": -7.3, "RPBE": -6.4}}, "r²SCAN relaxation volume": -3.6, "in r²SCAN": {"parts": [{"part": "Al vacancy", "neighbours": {"Al": "6 at 2.92", "La": "6 at 3.36"}, "neighbours in the perfect cell": {"Al": "6 at 2.88", "La": "6 at 3.37"}, "neighbours' mean Bader charges": {"Al": -0.61, "La": 1.07}}]}, "structure": {"elements, in order": "Al63La32", "positions": [[1.0753, 3.0829, 3.0817], [3.0809, 1.0747, 3.0804], [3.0809, 3.0819, 17.343], [5.0846, 1.0197, 5.0846], [5.0837, 3.0339, 7.1342], [7.1236, 1.0128, 7.1234], [-1.0, 11.1678, 13.2177], [5.0932, -3.0593, 9.1511], [5.084, -1.0214, 11.1891], [7.1148, -3.0533, 11.1914], [7.1176, -1.0307, 9.148], [9.1507, 1.0165, 9.151], [9.1532, 3.0637, 11.1845], [11.1785, 1.0207, 11.1785], [3.0504, 11.1978, 17.2876], [13.2177, 1.015, 13.2173], [5.0869, -5.0806, 7.1103], [7.0877, -7.1747, 7.0869], [-1.0241, 3.0537, 13.2208], [1.0192, 5.0853, 5.0849], [1.0137, 7.1236, 7.1238], [3.0341, 5.0844, 7.1345], [11.1681, -0.9998, 13.2187], [1.0168, 1.0166, 9.1507], [1.0193, 3.0506, 11.1979], [3.0507, 1.0195, 11.1979], [3.0443, 3.0443, 9.1543], [5.0834, 5.0831, 9.149], [5.0867, 7.1101, 11.1881], [7.1102, 5.086, 11.1881], [7.0879, 7.0861, 9.0937], [5.0749, 1.0163, 13.2274], [5.0802, 3.0569, 15.2483], [7.103, 1.0136, 15.2512], [7.1123, 3.0544, 13.2179], [9.1502, 5.0927, 13.2094], [1.0136, -1.0168, 7.1035], [3.0551, -3.0505, 7.113], [3.0564, -1.0196, 5.0812], [-3.0591, 5.0931, 9.1503], [-3.0537, 7.1144, 11.1907], [-1.0217, 5.084, 11.1889], [-1.031, 7.1171, 9.1478], [1.0169, 9.1509, 9.1509], [1.0202, 11.1783, 11.1785], [3.0643, 9.1535, 11.1849], [11.1985, 3.0506, 17.2881], [1.0163, 5.0751, 13.2272], [1.0138, 7.1033, 15.2519], [3.0566, 5.0807, 15.2489], [3.0549, 7.1126, 13.2177], [5.0931, 9.1507, 13.2092], [-3.0504, 3.0547, 7.1128], [-1.017, 1.0137, 7.1037], [-1.0194, 3.0574, 5.0808], [5.0847, 5.0852, 17.2872], [5.0845, 7.1346, 19.3021], [7.1344, 5.084, 19.3021], [7.1238, 7.1235, 17.2817], [1.0151, 13.217, 13.2172], [-7.1749, 7.0857, 7.087], [-5.0807, 5.0871, 7.1099], [3.0538, -1.0241, 13.2211], [4.1191, 4.119, 4.1186], [6.0496, 6.0494, 6.0494], [8.1395, 4.0798, 8.1393], [2.0171, -2.0299, 2.0179], [8.1323, 0.0048, 12.1994], [10.1628, 2.0352, 14.2368], [4.059, -4.0618, 4.0595], [6.1078, -2.0384, 6.1077], [8.1505, -4.0741, 8.1504], [10.1629, -2.0464, 10.1628], [4.0806, 8.1397, 8.1395], [-2.0273, 2.0161, 2.0165], [4.0588, 4.059, 12.2062], [6.1077, 6.1075, 14.2296], [0.017, 0.0163, 4.0592], [2.0283, 2.029, 6.0869], [8.1389, 4.0651, 16.2667], [2.0357, -2.0317, 10.1632], [4.0653, -0.002, 8.1386], [6.1021, 2.0284, 10.1697], [0.0048, 8.1325, 12.1995], [2.0355, 10.1627, 14.2368], [-4.0616, 4.059, 4.059], [-2.0381, 6.1079, 6.1079], [4.0654, 8.139, 16.2663], [-2.0319, 2.0356, 10.1629], [-0.0017, 4.0648, 8.1389], [2.0284, 6.1025, 10.1693], [0.006, 0.0052, 12.2144], [2.0171, 2.017, 14.2384], [-4.0745, 8.1517, 8.1513], [-2.0465, 10.163, 10.1619]]}}, {"defect": "La vacancy", "stoichiometric": {"effective formation energy, eV": {"r²SCAN": 1.37, "PBEsol": 1.47, "RPBE": 1.25}, "log10 of its share of the sites at 400 °C": {"r²SCAN": -10.7, "PBEsol": -12.2, "RPBE": -10.0}}, "0.2 at.% more Al": {"effective formation energy, eV": {"r²SCAN": 0.22, "PBEsol": 0.48, "RPBE": 0.22}, "log10 of its share of the sites at 400 °C": {"r²SCAN": -4.6, "PBEsol": -6.6, "RPBE": -4.6}}, "0.2 at.% more La": {"effective formation energy, eV": {"r²SCAN": 2.77, "PBEsol": 2.77, "RPBE": 2.42}, "log10 of its share of the sites at 400 °C": {"r²SCAN": -19.0, "PBEsol": -19.0, "RPBE": -16.4}}, "r²SCAN relaxation volume": -8.2, "in r²SCAN": {"parts": [{"part": "La vacancy", "neighbours": {"La": "4 at 3.26", "Al": "12 at 3.43"}, "neighbours in the perfect cell": {"Al": "12 at 3.37", "La": "4 at 3.52"}, "neighbours' mean Bader charges": {"La": 1.17, "Al": -0.53}}]}, "structure": {"elements, in order": "Al64La31", "positions": [[0.9849, 0.9848, 0.9847], [0.9751, 3.0201, 3.0196], [3.0198, 0.9752, 3.0196], [3.0198, 3.02, 17.243], [5.1143, 0.975, 5.1143], [5.1146, 3.0199, 7.159], [7.1492, 0.9847, 7.1491], [-0.9749, 11.1541, 13.2487], [5.0919, -3.0542, 9.1596], [5.0921, -1.0254, 11.1884], [7.1371, -3.0531, 11.1872], [7.1616, -1.0471, 9.1808], [9.1811, 0.9723, 9.1811], [9.1592, 3.0422, 11.1884], [11.1873, 0.997, 11.1873], [3.0543, 11.1763, 17.2936], [13.2151, 0.9969, 13.2152], [5.0798, -5.0922, 7.1092], [7.0873, -7.1617, 7.0873], [-1.0252, 3.0419, 13.214], [0.9751, 5.1146, 5.114], [0.9849, 7.1492, 7.1493], [3.0199, 5.1146, 7.1589], [11.1532, -0.9745, 13.2489], [1.0468, 1.0469, 9.1066], [1.0253, 3.0542, 11.176], [3.0541, 1.0254, 11.1761], [3.0532, 3.053, 9.131], [5.0811, 5.0809, 9.1314], [5.0799, 7.1088, 11.1761], [7.1087, 5.08, 11.1762], [7.0874, 7.0873, 9.1068], [5.0799, 1.0254, 13.2263], [5.0808, 3.0531, 15.2712], [7.0871, 1.0469, 15.2957], [7.1086, 3.0543, 13.2264], [9.1592, 5.0922, 13.2143], [1.0466, -0.9726, 7.0875], [3.054, -3.0418, 7.1091], [3.0533, -0.9969, 5.081], [-3.0542, 5.0924, 9.1595], [-3.0532, 7.1372, 11.1875], [-1.0254, 5.0924, 11.1884], [-1.0469, 7.1616, 9.1811], [0.9724, 9.1811, 9.1812], [0.997, 11.1871, 11.1873], [3.0419, 9.1597, 11.1883], [11.1759, 3.0542, 17.2938], [1.0252, 5.08, 13.2262], [1.0465, 7.0871, 15.2958], [3.0531, 5.0812, 15.2711], [3.054, 7.1089, 13.2262], [5.0921, 9.1595, 13.2141], [-3.0418, 3.0542, 7.1088], [-0.9725, 1.0468, 7.0873], [-0.9969, 3.053, 5.0807], [5.1143, 5.1145, 17.2434], [5.1147, 7.1595, 19.2875], [7.1589, 5.1142, 19.2882], [7.1493, 7.1492, 17.2532], [0.9973, 13.2149, 13.2155], [-7.1615, 7.0873, 7.0876], [-5.0921, 5.0801, 7.1091], [3.042, -1.0254, 13.2142], [5.9475, 5.9466, 5.9473], [8.1276, 4.0541, 8.1276], [2.0113, -2.053, 2.0115], [8.1403, -0.0063, 12.2144], [10.1451, 2.0533, 14.2574], [4.0671, -4.0671, 4.0671], [6.1227, -2.0534, 6.1229], [8.1406, -4.0801, 8.1407], [10.3208, -2.187, 10.3209], [4.054, 8.1278, 8.1279], [-2.0532, 2.0113, 2.0114], [4.0669, 4.0671, 12.2011], [6.1226, 6.123, 14.2152], [0.0064, 0.0065, 4.0541], [2.1873, 2.1872, 5.9466], [8.1278, 4.08, 16.2745], [2.0529, -2.0113, 10.1459], [4.08, 0.0063, 8.1278], [6.1228, 2.0111, 10.1871], [-0.0064, 8.1404, 12.2142], [2.0531, 10.1455, 14.257], [-4.067, 4.0671, 4.067], [-2.0531, 6.123, 6.1228], [4.0803, 8.1279, 16.2745], [-2.0111, 2.0533, 10.1453], [0.0061, 4.08, 8.1279], [2.0114, 6.1229, 10.1873], [-0.0063, -0.0066, 12.1882], [2.0113, 2.0114, 14.215], [-4.0802, 8.1406, 8.1405], [-2.1871, 10.3211, 10.321]]}}, {"defect": "Al on La's site", "stoichiometric": {"effective formation energy, eV": {"r²SCAN": 1.73, "PBEsol": 1.48, "RPBE": 1.55}, "log10 of its share of the sites at 400 °C": {"r²SCAN": -11.9, "PBEsol": -11.2, "RPBE": -10.8}}, "0.2 at.% more Al": {"effective formation energy, eV": {"r²SCAN": 0.0, "PBEsol": 0.0, "RPBE": 0.0}, "log10 of its share of the sites at 400 °C": {"r²SCAN": -2.7, "PBEsol": -2.7, "RPBE": -2.7}}, "0.2 at.% more La": {"effective formation energy, eV": {"r²SCAN": 3.82, "PBEsol": 3.43, "RPBE": 3.3}, "log10 of its share of the sites at 400 °C": {"r²SCAN": -24.4, "PBEsol": -21.4, "RPBE": -20.5}}, "r²SCAN relaxation volume": -7.5, "in r²SCAN": {"parts": [{"part": "Al on La's site", "neighbours": {"Al": "3 at 2.83, 3 at 3.31", "La": "3 at 3.24"}, "Bader charge": -0.19, "Bader volume": 23.4}], "other atoms far off any site, with that distance": [["Al", 0.67]]}, "structure": {"elements, in order": "Al65La31", "positions": [[0.9894, 0.9925, 0.9895], [0.9843, 3.0064, 3.0364], [3.0355, 1.0421, 3.0352], [3.0363, 3.0066, 17.2525], [5.095, 1.0033, 5.0948], [5.0947, 3.0392, 7.1302], [7.1408, 0.9935, 7.1408], [-1.0039, 11.1734, 13.2287], [5.0974, -3.0506, 9.155], [5.0975, -1.021, 11.185], [7.1393, -3.0616, 11.1957], [7.1664, -1.0489, 9.183], [9.183, 0.9676, 9.183], [9.1551, 3.037, 11.1848], [11.1955, 0.9947, 11.1956], [3.0508, 11.1709, 17.2892], [13.2172, 1.0129, 13.2174], [5.0863, -5.086, 7.1174], [7.0979, -7.1418, 7.0983], [-1.0168, 3.048, 13.2205], [0.9839, 5.098, 5.1278], [0.9892, 7.1451, 7.1418], [3.0351, 5.0989, 7.0907], [11.1698, -0.9831, 13.262], [1.0376, 1.0373, 9.1222], [1.0203, 3.0569, 11.1782], [3.057, 1.0198, 11.1747], [3.0581, 3.0614, 9.1343], [5.0724, 5.0765, 9.1346], [5.077, 7.1139, 11.1784], [7.1145, 5.0774, 11.1748], [7.0967, 7.0971, 9.1227], [5.0864, 1.0168, 13.2204], [5.083, 3.0514, 15.2555], [7.0983, 1.036, 15.2758], [7.1175, 3.048, 13.2204], [9.1544, 5.09, 13.2113], [1.0372, -0.9886, 7.0968], [3.057, -3.0406, 7.1144], [3.0579, -1.0007, 5.0724], [-3.0569, 5.0901, 9.1542], [-3.0615, 7.1335, 11.1917], [-1.0196, 5.0936, 11.1911], [-1.0371, 7.1458, 9.1712], [0.9882, 9.1717, 9.1713], [1.0002, 11.1961, 11.1919], [3.0405, 9.154, 11.1911], [11.1781, 3.0571, 17.2884], [1.0207, 5.0836, 13.2316], [1.0486, 7.0852, 15.3007], [3.0613, 5.0726, 15.2735], [3.0507, 7.1132, 13.2316], [5.0861, 9.151, 13.2206], [-3.0478, 3.0478, 7.1174], [-0.9921, 1.0359, 7.098], [-1.0127, 3.051, 5.0829], [5.1277, 5.0985, 17.2524], [5.1275, 7.1511, 19.3043], [7.0906, 5.0992, 19.3035], [7.1418, 7.1452, 17.2577], [1.0003, 13.2107, 13.207], [-7.1459, 7.097, 7.0971], [-5.0935, 5.0774, 7.1145], [3.0441, -1.0202, 13.2114], [4.451, 3.6813, 4.4504], [6.021, 6.0414, 6.0217], [8.1261, 4.0511, 8.1261], [2.0171, -2.0608, 2.017], [8.161, -0.0269, 12.2174], [10.154, 2.0582, 14.2515], [4.0668, -4.0632, 4.0665], [6.1151, -2.0433, 6.1151], [8.161, -4.0837, 8.1612], [10.3611, -2.2272, 10.3617], [4.0444, 8.1186, 8.1238], [-2.0581, 2.0169, 2.02], [4.0666, 4.0675, 12.197], [6.1173, 6.1144, 14.2104], [0.0156, 0.0105, 4.0448], [2.0935, 2.1121, 6.0213], [8.1235, 4.0897, 16.284], [2.061, -2.0167, 10.151], [4.083, 0.0081, 8.1263], [6.1153, 2.0192, 10.1777], [-0.0079, 8.1424, 12.2168], [2.0435, 10.1532, 14.2493], [-4.0714, 4.0676, 4.0667], [-2.0579, 6.1143, 6.1175], [4.0831, 8.1072, 16.2953], [-2.0165, 2.058, 10.154], [0.0158, 4.0892, 8.1235], [2.0167, 6.1172, 10.1952], [-0.0104, -0.0155, 12.1791], [2.02, 2.0168, 14.2102], [-4.089, 8.1449, 8.1497], [-2.1124, 10.2469, 10.227]]}}, {"defect": "La on Al's site", "stoichiometric": {"effective formation energy, eV": {"r²SCAN": 2.1, "PBEsol": 1.95, "RPBE": 1.75}, "log10 of its share of the sites at 400 °C": {"r²SCAN": -15.1, "PBEsol": -12.9, "RPBE": -12.4}}, "0.2 at.% more Al": {"effective formation energy, eV": {"r²SCAN": 3.82, "PBEsol": 3.43, "RPBE": 3.31}, "log10 of its share of the sites at 400 °C": {"r²SCAN": -24.4, "PBEsol": -21.4, "RPBE": -20.5}}, "0.2 at.% more La": {"effective formation energy, eV": {"r²SCAN": 0.0, "PBEsol": 0.0, "RPBE": 0.0}, "log10 of its share of the sites at 400 °C": {"r²SCAN": -2.7, "PBEsol": -2.7, "RPBE": -2.7}}, "r²SCAN relaxation volume": 24.2, "in r²SCAN": {"parts": [{"part": "La on Al's site", "neighbours": {"Al": "6 at 3.05", "La": "6 at 3.47"}, "Bader charge": 0.35, "Bader volume": 25.9}]}, "structure": {"elements, in order": "Al63La33", "positions": [[1.0261, 3.176, 3.1759], [3.1756, 1.0261, 3.1755], [3.1757, 3.1756, 17.2944], [5.1069, 1.0103, 5.1069], [5.084, 3.0279, 7.14], [7.1298, 1.0216, 7.1296], [-0.9939, 11.162, 13.2181], [5.0679, -3.0341, 9.1506], [5.084, -1.0188, 11.1862], [7.0927, -3.0171, 11.2061], [7.1132, -1.0047, 9.1543], [9.1508, 1.017, 9.1507], [9.1472, 3.0382, 11.1887], [11.1723, 1.0124, 11.1721], [3.0546, 11.1724, 17.2814], [13.1946, 1.0239, 13.1946], [5.0502, -5.0585, 7.0952], [6.991, -7.124, 6.9909], [-1.039, 3.0757, 13.1841], [1.0104, 5.107, 5.1068], [1.0215, 7.1297, 7.1296], [3.0279, 5.0841, 7.14], [11.1621, -0.994, 13.2181], [1.0167, 1.0166, 9.151], [1.0131, 3.0546, 11.1722], [3.0547, 1.0131, 11.1723], [3.0381, 3.0381, 9.1464], [5.0604, 5.0606, 9.1579], [5.0502, 7.0953, 11.2097], [7.0952, 5.0501, 11.2098], [6.9911, 6.9911, 9.144], [5.1001, 1.0166, 13.2019], [5.117, 3.0721, 15.2268], [7.1295, 1.0203, 15.2473], [7.1154, 3.052, 13.218], [9.1507, 5.0678, 13.2341], [1.0201, -1.021, 7.1294], [3.0521, -3.0502, 7.1153], [3.072, -1.0413, 5.1169], [-3.034, 5.0678, 9.1506], [-3.017, 7.0928, 11.2062], [-1.0187, 5.0839, 11.1861], [-1.0047, 7.1132, 9.1543], [1.0168, 9.1509, 9.1508], [1.0123, 11.1723, 11.1721], [3.0381, 9.1474, 11.1886], [11.1723, 3.0546, 17.2814], [1.0166, 5.1001, 13.2018], [1.0201, 7.1294, 15.2473], [3.072, 5.117, 15.2268], [3.0521, 7.1154, 13.218], [5.0679, 9.1507, 13.2341], [-3.0501, 3.0521, 7.1153], [-1.0209, 1.0202, 7.1294], [-1.0414, 3.072, 5.1169], [5.1068, 5.1069, 17.2785], [5.084, 7.1402, 19.2961], [7.1402, 5.084, 19.2961], [7.1297, 7.1297, 17.2898], [1.024, 13.1947, 13.1947], [-7.124, 6.9915, 6.9912], [-5.0585, 5.0501, 7.0952], [3.0756, -1.0388, 13.1842], [4.1433, 4.1431, 4.1431], [6.0258, 6.0257, 6.0256], [8.1421, 4.0818, 8.1419], [2.0687, -2.1135, 2.0684], [8.1354, 0.0011, 12.196], [10.1664, 2.0325, 14.2397], [4.0428, -4.0591, 4.0428], [6.1242, -2.0407, 6.1242], [8.099, -3.9871, 8.0987], [10.1601, -2.0476, 10.1599], [4.0816, 8.1421, 8.1419], [-2.1138, 2.0687, 2.0685], [4.0429, 4.043, 12.209], [6.1242, 6.1243, 14.2275], [-0.0352, -0.0354, 4.147], [2.026, 2.0258, 6.0865], [8.1351, 4.062, 16.2694], [2.0326, -2.0286, 10.1664], [4.062, 0.0012, 8.1351], [6.1056, 2.0323, 10.1665], [0.001, 8.1354, 12.196], [2.0326, 10.1665, 14.2396], [-4.0591, 4.0429, 4.0428], [-2.0407, 6.1243, 6.1242], [4.062, 8.1352, 16.2694], [-2.0285, 2.0325, 10.1664], [0.0013, 4.062, 8.1351], [2.0323, 6.1057, 10.1665], [0.0079, 0.0078, 12.2158], [2.0686, 2.0686, 14.1544], [-3.9871, 8.0989, 8.0989], [-2.0478, 10.1601, 10.16], [1.015, 1.0161, 1.0158]]}}, {"defect": "Al interstitial", "stoichiometric": {"effective formation energy, eV": {"r²SCAN": 2.86, "PBEsol": 3.28, "RPBE": 2.84}, "log10 of its share of the sites at 400 °C": {"r²SCAN": -19.8, "PBEsol": -23.3, "RPBE": -19.7}}, "0.2 at.% more Al": {"effective formation energy, eV": {"r²SCAN": 2.28, "PBEsol": 2.78, "RPBE": 2.32}, "log10 of its share of the sites at 400 °C": {"r²SCAN": -16.7, "PBEsol": -20.5, "RPBE": -17.0}}, "0.2 at.% more La": {"effective formation energy, eV": {"r²SCAN": 3.56, "PBEsol": 3.93, "RPBE": 3.42}, "log10 of its share of the sites at 400 °C": {"r²SCAN": -23.9, "PBEsol": -26.7, "RPBE": -22.9}}, "r²SCAN relaxation volume": 38.7, "in r²SCAN": {"parts": [{"part": "Al interstitial", "neighbours": {"Al": "4 at 2.42"}}], "other atoms far off any site, with that distance": [["Al", 0.66], ["Al", 0.66], ["Al", 0.66], ["Al", 0.66]]}, "structure": {"elements, in order": "Al65La32", "positions": [[0.8776, 0.8775, 1.0447], [0.8772, 3.0224, 3.1899], [3.0223, 0.8777, 3.1895], [2.6691, 2.6705, 17.6656], [5.0736, 1.0251, 5.0833], [5.0689, 3.0652, 7.1031], [7.0819, 1.0523, 7.0949], [-1.0252, 11.1946, 13.2174], [5.0977, -3.0656, 9.1359], [5.1061, -1.0528, 11.1487], [7.1179, -3.0607, 11.1762], [7.118, -1.0254, 9.1409], [9.1594, 1.0162, 9.1408], [9.1872, 3.0281, 11.1485], [11.1947, 1.0163, 11.176], [3.0655, 11.1705, 17.27], [13.2404, 1.0524, 13.2539], [5.0978, -5.0688, 7.1327], [7.118, -7.1089, 7.1277], [-1.0159, 3.0604, 13.2267], [1.025, 5.0734, 5.0834], [1.0528, 7.0812, 7.0954], [3.0655, 5.0686, 7.1036], [11.1945, -1.0254, 13.2179], [1.0526, 1.0524, 9.1733], [1.0254, 3.0603, 11.1853], [3.0608, 1.0252, 11.185], [3.0655, 3.0653, 9.1653], [5.0688, 5.0687, 9.1653], [5.0737, 7.1088, 11.1855], [7.1091, 5.0737, 11.185], [7.0817, 7.0818, 9.1734], [5.1119, 0.8769, 13.0783], [5.4658, 2.6691, 14.8697], [7.2572, 0.877, 15.2234], [7.2578, 3.0225, 13.0779], [9.1506, 5.0737, 13.2263], [1.0164, -1.0251, 7.1274], [3.0362, -3.0654, 7.1325], [3.0281, -1.0524, 5.1196], [-3.0652, 5.0983, 9.1361], [-3.0605, 7.118, 11.1762], [-1.0521, 5.1063, 11.1492], [-1.025, 7.1177, 9.1409], [1.0162, 9.1592, 9.1408], [1.016, 11.1944, 11.1761], [3.0277, 9.1862, 11.1493], [11.17, 3.0651, 17.2703], [0.8784, 5.1118, 13.0796], [0.8778, 7.2566, 15.224], [2.6707, 5.4628, 14.874], [3.022, 7.2556, 13.0801], [5.0736, 9.15, 13.2267], [-3.0655, 3.0363, 7.1326], [-1.0253, 1.0162, 7.1275], [-1.0525, 3.0278, 5.1195], [4.0703, 4.0638, 16.2691], [5.1114, 7.257, 19.4585], [7.2563, 5.1118, 19.4576], [7.257, 7.2565, 17.3127], [1.0523, 13.2404, 13.2537], [-7.1089, 7.118, 7.1276], [-5.0688, 5.0981, 7.1325], [3.0605, -1.0165, 13.2265], [5.4636, 5.465, 1.3973], [6.1081, 6.1079, 6.1419], [8.1342, 4.0671, 8.1341], [2.0264, -2.0743, 2.0408], [8.1873, -0.0533, 12.1483], [10.2086, 2.0262, 14.2276], [4.0675, -4.0673, 4.0672], [6.0599, -2.0262, 6.0931], [8.1552, -4.0671, 8.1343], [10.2228, -2.0884, 10.1131], [4.0672, 8.134, 8.1343], [-2.0747, 2.0257, 2.0412], [4.067, 4.0671, 12.2239], [6.0461, 6.0457, 14.2892], [-0.0528, -0.0527, 4.12], [2.0264, 2.0262, 6.1417], [8.112, 4.0672, 16.2686], [2.0743, -2.0264, 10.1751], [4.0672, -0.0003, 8.1343], [6.1081, 2.0262, 10.1268], [-0.0524, 8.1866, 12.1488], [2.026, 10.2087, 14.2273], [-4.0671, 4.0669, 4.0671], [-2.0262, 6.0598, 6.0935], [4.0673, 8.1125, 16.2686], [-2.026, 2.0746, 10.1752], [-0.0001, 4.0667, 8.1343], [2.0264, 6.1078, 10.1272], [0.0529, 0.0526, 12.2538], [2.0888, 2.0885, 14.2895], [-4.0668, 8.1568, 8.134], [-2.0877, 10.2218, 10.1135], [4.0671, 4.0671, 4.045]]}}, {"defect": "La on Al's site and Al interstitial, which the La interstitial can turn into", "stoichiometric": {"effective formation energy, eV": {"r²SCAN": 4.25, "PBEsol": 4.24, "RPBE": 3.78}, "log10 of its share of the sites at 400 °C": {"r²SCAN": -29.9, "PBEsol": -29.0, "RPBE": -26.2}}, "0.2 at.% more Al": {"effective formation energy, eV": {"r²SCAN": 5.41, "PBEsol": 5.23, "RPBE": 4.82}, "log10 of its share of the sites at 400 °C": {"r²SCAN": -36.0, "PBEsol": -34.7, "RPBE": -31.6}}, "0.2 at.% more La": {"effective formation energy, eV": {"r²SCAN": 2.86, "PBEsol": 2.94, "RPBE": 2.61}, "log10 of its share of the sites at 400 °C": {"r²SCAN": -21.6, "PBEsol": -22.2, "RPBE": -19.8}}, "r²SCAN relaxation volume": 59.6, "in r²SCAN": {"parts": [{"part": "La on Al's site", "neighbours": {"Al": "1 at 2.98, 3 at 3.08, 3 at 3.11", "La": "3 at 3.45, 3 at 3.58"}}, {"part": "Al interstitial", "neighbours": {"Al": "3 at 2.45", "La": "1 at 2.81, 1 at 2.98"}}], "the parts' distances from each other, from an antisite's lattice site": [3.09], "other atoms far off any site, with that distance": [["Al", 0.64], ["Al", 0.64], ["Al", 0.64], ["La", 0.62]]}, "structure": {"elements, in order": "Al64La33", "positions": [[0.9957, 3.1509, 3.1506], [3.1509, 0.9959, 3.151], [3.1505, 3.1508, 17.2641], [5.0911, 0.9961, 5.091], [5.0583, 2.9781, 7.1467], [7.1257, 1.0507, 7.1258], [-0.9877, 11.1123, 13.1926], [5.0579, -3.0085, 9.1488], [5.1145, -1.0087, 11.1509], [7.0884, -3.0157, 11.1991], [7.1044, -0.962, 9.1429], [9.1347, 1.0602, 9.1347], [9.1401, 3.0398, 11.1795], [11.1579, 1.0279, 11.158], [3.0454, 11.1739, 17.2742], [13.1582, 1.0682, 13.1581], [4.9382, -4.9421, 7.0875], [6.9563, -6.5176, 6.9563], [-1.0468, 3.192, 13.0723], [0.9962, 5.0909, 5.0909], [1.0508, 7.1259, 7.1258], [2.9779, 5.0582, 7.1466], [11.1121, -0.9875, 13.1924], [1.0005, 1.0004, 9.1944], [1.0059, 3.0454, 11.1737], [3.0454, 1.0058, 11.1737], [3.0238, 3.0238, 9.162], [5.024, 5.0237, 9.2028], [4.9383, 7.0871, 11.3262], [7.0871, 4.9382, 11.3263], [6.9559, 6.9556, 9.7504], [5.1255, 1.0146, 13.1922], [5.1182, 3.0648, 15.2227], [7.1721, 1.0087, 15.2388], [7.1254, 3.0168, 13.2488], [9.1489, 5.058, 13.2597], [1.0087, -1.0296, 7.172], [3.0168, -3.0196, 7.1256], [3.0648, -1.0459, 5.1181], [-3.0087, 5.0581, 9.1489], [-3.016, 7.0883, 11.1991], [-1.0086, 5.1146, 11.151], [-0.9621, 7.1045, 9.1429], [1.0602, 9.1347, 9.1347], [1.0277, 11.158, 11.158], [3.0395, 9.1399, 11.1796], [11.1736, 3.0455, 17.2741], [1.0147, 5.1256, 13.1921], [1.0088, 7.1721, 15.2387], [3.0649, 5.1184, 15.2226], [3.0168, 7.1255, 13.2487], [5.0578, 9.1488, 13.2598], [-3.0196, 3.0168, 7.1254], [-1.0296, 1.0086, 7.172], [-1.0456, 3.0648, 5.1183], [5.0909, 5.091, 17.2644], [5.0583, 7.1468, 19.2464], [7.1464, 5.0583, 19.2463], [7.1256, 7.1258, 17.319], [1.0684, 13.1581, 13.1583], [-6.5172, 6.9561, 6.9563], [-4.9417, 4.9383, 7.087], [3.1924, -1.0472, 13.0724], [-0.7689, -0.7695, -0.7698], [4.0496, 4.0499, 4.0496], [5.7428, 5.7431, 5.7431], [8.0932, 4.2437, 8.0932], [2.071, -2.1145, 2.0708], [8.1384, 0.0036, 12.1812], [10.1762, 2.0333, 14.2383], [4.0129, -4.0229, 4.0128], [6.1103, -2.0165, 6.1104], [8.1185, -3.8744, 8.1184], [10.1382, -2.0339, 10.1382], [4.2444, 8.0927, 8.0928], [-2.1151, 2.0716, 2.0718], [4.0128, 4.0127, 12.2455], [6.1104, 6.1104, 14.2518], [-0.0164, -0.0161, 4.2598], [2.004, 2.0041, 6.1003], [8.1377, 4.0471, 16.2725], [2.0333, -2.0301, 10.1763], [4.047, 0.0042, 8.1377], [6.1039, 2.0419, 10.1675], [0.0036, 8.1384, 12.1812], [2.0333, 10.1763, 14.2381], [-4.0228, 4.0126, 4.0126], [-2.0164, 6.1103, 6.1104], [4.0471, 8.1377, 16.2725], [-2.0301, 2.0334, 10.1761], [0.0042, 4.047, 8.1378], [2.042, 6.1041, 10.1674], [-0.041, -0.0412, 12.3778], [2.0712, 2.0712, 14.1535], [-3.8741, 8.1185, 8.1183], [-2.0339, 10.1382, 10.1382], [0.9515, 0.9509, 0.952]]}}, {"defect": "La interstitial", "stoichiometric": {"effective formation energy, eV": {"r²SCAN": 6.01, "PBEsol": 5.71, "RPBE": 5.53}, "log10 of its share of the sites at 400 °C": {"r²SCAN": -41.5, "PBEsol": -38.5, "RPBE": -37.8}}, "0.2 at.% more Al": {"effective formation energy, eV": {"r²SCAN": 7.16, "PBEsol": 6.7, "RPBE": 6.57}, "log10 of its share of the sites at 400 °C": {"r²SCAN": -47.6, "PBEsol": -44.2, "RPBE": -43.2}}, "0.2 at.% more La": {"effective formation energy, eV": {"r²SCAN": 4.61, "PBEsol": 4.41, "RPBE": 4.37}, "log10 of its share of the sites at 400 °C": {"r²SCAN": -33.2, "PBEsol": -31.7, "RPBE": -31.4}}, "r²SCAN relaxation volume": 52.6, "in r²SCAN": {"parts": [{"part": "La interstitial", "neighbours": {"La": "1 at 2.70, 3 at 3.37", "Al": "3 at 2.74, 1 at 3.36"}, "Bader charge": -0.0, "Bader volume": 25.4}], "other atoms far off any site, with that distance": [["La", 0.86], ["Al", 0.75], ["Al", 0.75], ["Al", 0.75]]}}], "run_times": ["r²SCAN relaxation of the crystal, and its stresses in each functional, in our DFT code (6 atoms): 45 s on 16 vCPUs (AMD EPYC).", "r²SCAN relaxation in our DFT code (96 atoms): 11 s on 16 vCPUs (AMD EPYC).", "r²SCAN single point, with a search for lower electronic states, in our DFT code, 8 runs (95 to 97 atoms): 12 to 20 s each on one H200.", "PBEsol single point, with a search for lower electronic states, in our DFT code, 8 runs (95 to 97 atoms): 10 to 14 s each on one H200.", "RPBE single point, with a search for lower electronic states, in our DFT code, 8 runs (95 to 97 atoms): 10 to 16 s each on one H200.", "r²SCAN vibrations in our DFT code, 8 runs (95 to 97 atoms): 12 to 100 s each on one H200.", "search for forms on a learned potential, 6 runs (95 to 97 atoms): 18 to 192 s each on 16 vCPUs (AMD EPYC).", "r²SCAN single points on proposed structures in our DFT code, 6 runs (95 to 97 atoms): 6 to 11 s each on one H200.", "r²SCAN relaxation in our DFT code, 9 runs (95 to 97 atoms): 7 to 16 s each on one H200."]}